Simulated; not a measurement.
{"formula": "BiMgO3", "space_group": "P2_1/c", "property": "lattice thermal conductivity", "of": {"temperature_K": 300}, "method": {"name": "harmonic phonons by finite displacements in r²SCAN", "program": "Our DFT code for the forces and phonopy 4.13 for the interpolation, with our own scripts for the force constants and sums", "known_error": "In our tests of r²SCAN, 11 of 136 crystals with a measured structure had an imaginary mode, and in 7 crystals whose lowest mode was at 20i to 73i cm⁻¹, VASP's lay within 9 cm⁻¹ of it."}, "notes": ["The vibrations are calculated without spin–orbit coupling, which can shift them with such heavy atoms.", "The remaining notes are on the crystal's structure and ground state.", "The gap in r²SCAN is typically 20 to 30% too narrow, by our tests.", "With spin–orbit coupling a gap in r²SCAN is usually too narrow, so it needn't be nearer the real one than the gap without."], "caution": "Some of these results are doubtful; see the notes after them.", "values": {"conductivity_W_per_m_K": null}, "structure": {"cell": {"a": 5.603, "b": 5.657, "c": 9.811, "beta": 124.61}, "sites": [["Bi", "2a", 0, 0, 0], ["Bi", "2d", 0.5, 0, 0.5], ["Mg", "4e", 0.242, 0.0213, 0.7196], ["O", "4e", 0.1278, 0.1422, 0.4613], ["O", "4e", 0.2436, 0.6895, 0.3902], ["O", "4e", 0.4135, 0.1346, 0.2716]], "relaxed_in": "r²SCAN", "starting_structure": "a guess, made by putting other elements into another crystal's structure, and relaxing or resizing it with learned potentials"}, "ground_state": {"method": "r²SCAN", "program": "our DFT code", "energy_above_hull_meV_per_atom": 117, "magnetic_order": "none"}, "notes_on_the_results": {"notes": ["No conductivity was calculated, since the Boltzmann equation needs every phonon to be real.", "There are imaginary modes at 5 of the 8 wavevectors that were calculated. The lowest calculated mode is 73i cm⁻¹ at Γ. It has 60% of its kinetic energy on O and 36% on Bi. O moves furthest. So the crystal would distort at 0 K, unless zero-point motion prevents it. Heat can make such a structure stable, which harmonic phonons can't show.", "The remaining notes are on the crystal's structure and ground state.", "Another structure of this formula, one built by analogy with a form of BaBiO₃, in space group R-3, lies 18 meV per atom below the crystal."]}, "run_times": {"this_property": ["Our DFT code, r²SCAN single point, 145 runs: from 11 s (20 atoms, 128 k-points) to 74 s (40 atoms, 4×4×4 k-mesh) on 16 vCPUs (AMD EPYC), summing to 93 min.", "Our DFT code, r²SCAN DFPT permittivity and Born charges with their ground state (20 atoms, 75 k-points, further k-points of its own for the field's response): 23 s on 16 vCPUs (AMD EPYC).", "phonopy, phonon spectrum and thermal properties from given force constants (20 atoms): 7 s on 4 vCPUs (AMD EPYC).", "phonopy, phonon density of states from given force constants (20 atoms): 3 s on 4 vCPUs (AMD EPYC).", "Together these used 25 vCPU-hours."]}}